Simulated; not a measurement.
{"formula": "Zr3Ti2Au3", "space_group": "P6_3/mcm", "property": "magnetic ground state among collinear orders", "method": {"name": "r²SCAN", "program": "dft", "known_error": "On metals with no moment on V to Ni or in an f shell in our tests, it told rightly whether a magnet has a net moment or is an antiferromagnet in 4 of 7, gave moments to 7 of 18 that have no magnetic order, and made weak magnets' moments several times too large. Its competing phases and elements may have used any of our builds. Put on one zero, their energies agreed within 0.13 meV per atom in nine of ten, but about one magnetic run in fifty ended in another state."}, "notes": ["The moments are spins alone, and a site's is that within a sphere whose radius is about 0.4 of its atom's shortest bond.", "The values with spin–orbit coupling rest on a further run, with no atom moved and the spins started along c. All the others leave it out.", "The polarisation is averaged over about 0.1 eV."], "caution": "Some of these results are doubtful; see the notes after them.", "structure": {"cell": {"a": 8.332, "c": 5.126}, "sites": [["Zr", "6g", 0.2479, 0, 0.25], ["Ti", "4d", "1/3", "2/3", 0], ["Au", "6g", 0.5967, 0, 0.25]], "relaxed_in": "r²SCAN", "starting_structure": "a guess, made by putting other elements into another crystal's structure, and relaxing or resizing it with learned potentials"}, "values": {"magnetic_order": "ferromagnetic", "kind_of_order_is_decided_in_this_method": true, "net_moment_μB_per_formula_unit": 1.78, "magnetisation_T": 0.13, "site_moments_μB": {"Zr": 0.18, "Ti": 0.29, "Au": 0.04}, "spin_polarisation_at_fermi_level_percent": 36, "with_spin_orbit": {"sizes_of_spin_moments_μB": {"Zr": 0.18, "Ti": 0.32}, "net_spin_moment_μB_per_formula_unit": 1.85}, "without_it_on_the_same_k_points": {"sizes_of_spin_moments_μB": {"Zr": 0.19, "Ti": 0.32}, "net_spin_moment_μB_per_formula_unit": 1.88}, "list_of_orders": [{"order": "parallel spins", "energy_meV_per_magnetic_atom": 0}, {"order": "no moments", "energy_meV_per_magnetic_atom": 11.3}]}, "ground_state": {"method": "r²SCAN", "program": "dft", "energy_above_hull_meV_per_atom": 12}, "notes_on_the_results": {"notes": ["By their coarse meshes of k-points, the list's energies can be several meV off.", "DFT often gives a metal weak moments that the real one lacks, so this one's may not be real.", "This is the lowest state found from nine collinear starts. The list's distances and energies, per Zr or Ti atom, are from rougher runs with fewer k-points, on the structure relaxed from parallel spins. With the two compared states relaxed and with the full k-points, the best other state lies 10.4 meV per Zr or Ti atom higher."]}}